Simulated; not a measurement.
{"material": "amorphous Si₆₃Mg₂₄La₁₃ oxynitride with 38% N", "family": "silicate, aluminate and oxynitride glasses", "design": {"Al": 0, "Mg": 24, "Sr": 0, "La": 13, "Y": 0, "Sc": 0, "Ta": 0, "Ti": 0, "nitrogen": 38}, "nominal_atomic_percent": {"Si": 25.99, "Mg": 9.9, "La": 5.36, "O": 36.43, "N": 22.33}, "method": "One small cell of this glass, which a learned potential quenched from the melt. r²SCAN in the DFT code relaxed the atoms without spin, in a cell whose volume the potential had set, and HSE06 was run on the result. A gap lies between a cell's highest filled and lowest empty levels at Γ, so tail and defect states count. The formation energy is from the elements' crystals and O₂ and N₂ molecules, with no correction. The quench is many orders of magnitude faster than any real melt's, and the glass has no hydrogen or pores, so a deposited film may be denser or lighter. This composition may crystallise, unmix or lose nitrogen when it is really melted.", "check_against_measurements": "None of these values has been checked against measurements.", "atoms_in_the_cell": {"La": 4, "Mg": 8, "N": 18, "O": 29, "Si": 21}, "shows_crystalline_order": false, "formation_energy_ev_per_atom": -2.268, "r2scan_gap_ev": 3.015, "hse06_gap_ev": 3.967, "relaxation": {"converged": true, "steps": 11, "energy_change_ev": -0.275, "largest_force_left_ev_per_angstrom": 0.04}, "structure_from_the_learned_potential": {"cubic_cell_side_angstrom": 10.051, "positions_angstrom": {"La": [[2.451, 1.861, 7.419], [7.218, 4.813, 2.098], [8.017, 8.828, 2.585], [3.832, 4.914, 9.401]], "Mg": [[9.97, 4.033, 9.331], [0.163, 6.888, 0.219], [7.352, 3.761, 6.452], [5.613, 9.562, 5.181], [7.44, 1.741, 0.627], [2.426, 3.852, 3.874], [9.854, 5.938, 4.67], [8.658, 1.616, 4.836]], "N": [[8.254, 5.695, 6.226], [1.023, 8.779, 0.513], [1.743, 3.858, 8.293], [2.199, 4.124, 1.047], [1.314, 5.693, 3.301], [4.636, 0.334, 7.232], [9.444, 8.154, 7.257], [0.899, 1.572, 0.981], [3.408, 1.884, 9.836], [3.556, 6.94, 4.433], [0.855, 5.906, 6.411], [9.93, 0.664, 3.487], [3.843, 9.028, 9.59], [9.12, 5.886, 8.822], [3.586, 5.412, 7.017], [3.114, 7.78, 2.138], [0.211, 0.519, 8.413], [7.54, 0.299, 7.609]], "O": [[7.079, 3.136, 4.52], [0.74, 0.087, 5.868], [9.715, 5.041, 1.166], [3.005, 2.291, 2.599], [6.529, 5.335, 9.814], [6.063, 2.52, 2.111], [5.287, 6.013, 2.332], [4.512, 7.887, 6.831], [4.835, 1.402, 4.204], [2.22, 8.971, 7.489], [8.963, 2.362, 6.583], [4.373, 0.254, 1.798], [2.219, 3.501, 5.7], [7.144, 8.271, 5.887], [0.948, 8.204, 3.995], [5.758, 6.043, 5.42], [8.54, 2.549, 2.048], [5.669, 8.426, 3.458], [2.354, 6.681, 9.806], [7.13, 0.62, 4.017], [8.579, 2.511, 9.173], [7.053, 7.695, 8.478], [8.08, 7.159, 0.853], [0.629, 3.302, 3.051], [8.024, 6.691, 3.853], [8.723, 0.113, 0.698], [2.642, 0.132, 4.031], [6.094, 2.659, 7.53], [5.875, 0.885, 9.632]], "Si": [[3.845, 8.991, 7.834], [6.306, 2.011, 3.625], [2.007, 4.753, 6.842], [4.577, 7.292, 3.014], [2.159, 7.149, 3.455], [1.057, 9.833, 4.271], [7.624, 6.476, 9.459], [9.509, 6.323, 7.236], [2.61, 8.12, 0.49], [0.951, 4.652, 2.03], [0.64, 9.301, 7.3], [8.832, 1.475, 7.945], [5.979, 1.119, 7.925], [2.383, 2.459, 0.987], [4.342, 0.532, 0.17], [9.984, 1.935, 2.36], [0.236, 0.17, 0.152], [3.714, 0.928, 3.107], [4.246, 6.499, 5.957], [7.792, 8.66, 7.398], [7.247, 6.67, 5.327]]}}, "structure_relaxed_by_dft": {"cubic_cell_side_angstrom": 10.051, "positions_angstrom": {"La": [[2.5, 1.84, 7.393], [7.184, 4.881, 2.074], [8.067, 8.819, 2.55], [3.706, 4.982, 9.276]], "Mg": [[9.974, 4.025, 9.346], [0.2, 6.907, 0.177], [7.312, 3.725, 6.472], [5.712, 9.654, 5.147], [7.453, 1.749, 0.608], [2.403, 3.81, 3.883], [9.834, 5.853, 4.669], [8.715, 1.685, 4.823]], "N": [[8.227, 5.683, 6.239], [1.005, 8.814, 0.561], [1.691, 3.814, 8.259], [2.24, 4.17, 1.055], [1.339, 5.736, 3.299], [4.733, 0.116, 7.184], [9.471, 8.141, 7.239], [0.87, 1.647, 0.942], [3.42, 1.886, 9.83], [3.546, 7.048, 4.514], [0.84, 5.862, 6.396], [9.977, 0.74, 3.486], [3.815, 9.041, 9.634], [9.147, 5.9, 8.819], [3.565, 5.08, 6.777], [3.137, 7.794, 2.169], [0.232, 0.537, 8.407], [7.589, 0.294, 7.617]], "O": [[7.096, 3.168, 4.52], [0.772, 0.091, 5.862], [9.724, 5.072, 1.162], [2.992, 2.306, 2.583], [6.548, 5.367, 9.822], [6.058, 2.551, 2.109], [5.317, 6.064, 2.466], [4.379, 7.517, 7.205], [4.869, 1.446, 4.204], [2.228, 8.958, 7.504], [8.945, 2.387, 6.589], [4.4, 0.288, 1.811], [1.941, 3.34, 5.645], [7.13, 8.276, 5.907], [0.952, 8.268, 3.964], [5.733, 6.08, 5.427], [8.514, 2.545, 2.052], [5.673, 8.509, 3.483], [2.296, 6.744, 9.82], [7.183, 0.665, 4.003], [8.557, 2.515, 9.16], [7.096, 7.717, 8.501], [8.095, 7.183, 0.868], [0.596, 3.374, 3.029], [8.008, 6.684, 3.864], [8.718, 0.119, 0.687], [2.682, 0.16, 4.017], [6.05, 2.541, 7.454], [5.875, 0.852, 9.616]], "Si": [[3.848, 8.879, 7.894], [6.35, 2.047, 3.609], [1.915, 4.626, 6.763], [4.584, 7.356, 3.09], [2.167, 7.2, 3.487], [1.091, 9.885, 4.262], [7.659, 6.492, 9.466], [9.513, 6.308, 7.225], [2.593, 8.158, 0.543], [0.976, 4.705, 2.012], [0.657, 9.301, 7.295], [8.857, 1.491, 7.939], [6.0, 1.012, 7.904], [2.383, 2.502, 0.946], [4.345, 0.536, 0.18], [9.986, 1.995, 2.341], [0.238, 0.2, 0.154], [3.743, 0.981, 3.108], [4.194, 6.395, 5.986], [7.831, 8.664, 7.404], [7.229, 6.668, 5.344]]}}, "run_times": ["a learned potential's quench at 7 K/ps in LAMMPS, 4 melts to a run, 4 runs (398 to 402 atoms): 3,712 to 5,702 s each on 4 vCPUs (AMD EPYC, Intel Xeon).", "a learned potential's quench of 6 small cells in LAMMPS (80 atoms): 349 s on 4 vCPUs (AMD EPYC).", "r²SCAN relaxation, 6 runs (78 to 80 atoms): 30 to 137 s each on 16 vCPUs (AMD EPYC, Intel Xeon).", "r²SCAN single point, 6 runs (78 to 80 atoms): 6 to 21 s each on 16 vCPUs (AMD EPYC, Intel Xeon).", "HSE06 single point, 6 runs (78 to 80 atoms): 13 to 31 s each on 16 vCPUs (AMD EPYC, Intel Xeon)."]}